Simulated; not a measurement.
{"property": "binding of a point defect to a dislocation", "host": "Mo", "host_structure": "bcc", "dislocation": "1/2⟨111⟩ edge dislocation", "burgers_vector": "1/2⟨111⟩, 2.71 Å long", "line": "⟨112⟩", "glide_plane": "{110}", "defect": "interstitial H", "series": ["Interstitials at the 1/2⟨111⟩ edge dislocation in Mo, by defect", "Interstitial H at the dislocations of Mo, by dislocation", "Interstitial H at the 1/2⟨111⟩ edge dislocation in bcc elements, by host"], "definition": "The defect's energy in the perfect crystal less that at its best place found at the core, each over the same cell without it, so that a positive value means attraction. The defect is defined by the atoms added and removed, and may take any shape.", "cell": "A periodic cell of 609 atoms, 7.7 Å long along the line, has two straight dislocations of opposite sign. Each lies 24 Å from the nearest other, and the cell was strained to cancel its mean normal stresses across the line, which leaves shear stresses of up to 0.1 GPa. One dislocation takes the defect.", "method": "Plane-wave PAW DFT in our DFT code, at 0 K, with no vibrations or spin–orbit coupling. Every run has a cutoff of 330 eV (the middle of its fade, and below the program's default for many elements) and Gaussian smearing of 0.25 eV. PBEsol relaxed the structures, at its own lattice. The values in r²SCAN and RPBE are single points on those, scaled to each one's own volume. Each supercell's energy follows our DFT code's search for lower electronic states, magnetic ones included. The reference is a perfect supercell of 216 atoms with the same length along the line. Forces are under 0.02 eV/Å, with the atoms over 11 Å across the line from the defect held, on a 1×1×2 k-mesh that is shifted by a quarter step. Half-shifted meshes of 2×2×8 and 3×3×8 in the two cells, run from the same moments with no new search, change PBEsol's binding by -0.02 eV, which is added to each method's value. They also decide between places within 0.08 eV.", "search": "At the core the learned potential PET-MAD made 88 relaxations, from unlike hollows and other places and from random leaps. DFT relaxed 4 structures: the lowest of those. The perfect crystal was searched likewise, with 1 in DFT.", "known_errors": "This kind of calculation narrowly missed its check against measurements. r²SCAN gave 9 of 13 bindings within a factor of 1.5 (median error 18%), while H in Al, N in Fe, O in Ta and Ag in Al were 36 to 70% too weak. Differences between like cases had 13 of 16 signs right, but a median error of 53%, where 50% was allowed. That covers only the hosts Al, Fe, Ni, Cu, Ag, Ta and W. In a test with embedded-atom potentials, this cell bound a vacancy 6% more strongly in W and 2% more strongly in Fe than a cell over twice as wide. In 5 DFT repeats, a line at least half as long again changed the binding by 0.015 eV (3%) on average. In 11 random cases, a search twice as wide and from another seed changed none by over 0.03 eV (3%). On nine bindings in Al, Cu, Mo and W, eight of them in smaller cells, r²SCAN in VASP differed by 0.012 eV (2%) on average, and by at most 0.035 eV (9%). On 27 in Al, Nb and Ta it differed by 0.029 eV (4%) on average, and most for Fe, whose moments differed too: by 0.12 eV (14%) in Ta, and by 0.23 eV in Nb, where our DFT code found no binding. In 58 tests of r²SCAN, PBEsol and RPBE on small cells, these settings gave forces within 0.5% of those at 600 eV with the default cores.", "binding_energy_eV": {"PBEsol": 0.76, "r²SCAN": 0.74, "RPBE": 0.69}, "agreement": "All find attraction. They span 0.07 eV, or 10% of their mean size.", "by_place": {"about": "PBEsol's binding at each unlike place that it relaxed, on the relaxations' mesh, plus the finer meshes' change of the best place's binding. So the other rows can be 0.1 eV off.", "columns": ["x from the core's middle (Å)", "y", "the clean site's volume (% over the crystal's)", "nearest atoms", "binding (eV)"], "rows": [[0.8, 1.0, 5.2, "5 Mo at 1.98–2.20 Å", 0.76], [-0.2, 2.0, 8.6, "4 Mo at 1.92–2.02 Å", 0.74], [0.8, 1.2, 6.5, "4 Mo at 1.95–2.05 Å", 0.7]]}, "structures_in_PBEsol": {"about": "Of the main states. Atoms are given in Å from the guest, with z along the line, and at the core y normal to {110}. The crystal's nearest neighbours are 2.71 Å apart. An interstitial's clean site is the six nearest atoms of the clean cell. A Löwdin charge depends on its basis, and suits only a comparison of the two places.", "clean_core": {"atoms_unlike_the_crystal's_by_common_neighbour_analysis_in_7.67_ang_of_line": {"other": 12}}, "at_the_core": {"ang_from_the_core's_middle": 1.3, "side": "on the glide plane", "clean_site's_Voronoi_volume_percent_over_the_crystal's": 5.2, "nearest_atoms": "5 Mo at 1.98–2.20 Å", "host_atoms_that_moved_over_0.3_bonds": 0, "Lowdin_charge_e": -0.14, "moment_added_to_the_cell_muB": 0.0, "atoms": ["H 0.00 0.00 0.00", "Mo -0.98 -1.65 0.46", "Mo -0.36 0.77 1.79", "Mo -1.69 0.77 -0.84", "Mo 1.74 0.82 -0.77", "Mo 1.50 -1.53 0.53", "Mo 0.66 -1.58 -2.05", "Mo 0.48 2.89 0.47", "Mo -1.77 -1.61 -2.13", "Mo 2.69 0.86 1.79", "Mo -0.17 -1.61 3.05", "Mo 0.71 0.78 -3.32", "Mo -0.50 2.85 -2.09", "Mo -3.43 -1.50 0.41", "Mo -2.46 2.89 0.47", "Mo -0.11 -3.84 -0.81", "Mo 3.16 -1.38 -2.06"]}, "in_the_perfect_crystal": {"nearest_atoms": "4 Mo at 1.83 Å", "host_atoms_that_moved_over_0.3_bonds": 0, "Lowdin_charge_e": -0.13, "moment_added_to_the_cell_muB": 0.0, "atoms": ["H 0.00 0.00 0.00", "Mo 1.41 1.15 0.00", "Mo -1.42 1.15 0.00", "Mo -0.47 -1.16 -1.33", "Mo 0.47 -1.16 1.34", "Mo 0.45 1.11 -2.56", "Mo 2.27 -1.11 -1.28", "Mo -0.45 1.11 2.57", "Mo -2.27 -1.12 1.28", "Mo -0.45 3.33 -1.28", "Mo -2.26 1.11 -2.56", "Mo 3.17 -1.11 1.28", "Mo 0.45 3.33 1.28", "Mo 2.26 1.11 2.56", "Mo 1.36 -3.33 0.00", "Mo -3.17 -1.11 -1.28", "Mo -1.36 -3.33 0.00"]}}, "run_times": ["PBEsol relaxation of the host alone in the dipole's cell, with a search for lower electronic states, in our DFT code (609 atoms): 185 s on one H200.", "a search of a defect's sites and shapes, with the learned potential PET-MAD, 2 runs (216 to 609 atoms): 152 to 333 s each on 16 vCPUs (AMD EPYC).", "PBEsol relaxation of the defect in the dipole's cell, with a search for lower electronic states, in our DFT code, 4 runs (610 atoms): 162 to 174 s each on one H200.", "PBEsol single point of the host alone in the dipole's cell, on a finer mesh, in our DFT code (609 atoms): 98 s on one H100.", "PBEsol single point of the defect in the dipole's cell, on a finer mesh, in our DFT code, 3 runs (610 atoms): 84 to 85 s each on one H200.", "r²SCAN single point of the defect in the dipole's cell, with a search for lower electronic states, in our DFT code (610 atoms): 335 s on one H200.", "r²SCAN single point of the host alone in the dipole's cell, with a search for lower electronic states, in our DFT code (609 atoms): 339 s on one H100.", "RPBE single point of the defect in the dipole's cell, with a search for lower electronic states, in our DFT code (610 atoms): 146 s on one H200.", "RPBE single point of the host alone in the dipole's cell, with a search for lower electronic states, in our DFT code (609 atoms): 151 s on one H200.", "PBEsol relaxation of the host alone in the perfect supercell, with a search for lower electronic states, in our DFT code (216 atoms): 730 s on 16 vCPUs (AMD EPYC).", "PBEsol relaxation of the defect in the perfect supercell, with a search for lower electronic states, in our DFT code (217 atoms): 965 s on 16 vCPUs (AMD EPYC).", "PBEsol single point of the host alone in the perfect supercell, on a finer mesh, in our DFT code (216 atoms): 25 s on one H200.", "PBEsol single point of the defect in the perfect supercell, on a finer mesh, in our DFT code (217 atoms): 28 s on one H200.", "r²SCAN single point of the defect in the perfect supercell, with a search for lower electronic states, in our DFT code (217 atoms): 1,782 s on 16 vCPUs (AMD EPYC).", "r²SCAN single point of the host alone in the perfect supercell, with a search for lower electronic states, in our DFT code (216 atoms): 1,361 s on 16 vCPUs (AMD EPYC).", "RPBE single point of the defect in the perfect supercell, with a search for lower electronic states, in our DFT code (217 atoms): 731 s on 16 vCPUs (AMD EPYC).", "RPBE single point of the host alone in the perfect supercell, with a search for lower electronic states, in our DFT code (216 atoms): 723 s on 16 vCPUs (AMD EPYC)."]}